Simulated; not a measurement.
{"property": "how strain changes a point defect's energies", "host": "orthorhombic Si2N2O", "formula": "Si2N2O", "defect": "Al on a site of Si paired with P on a site of Si", "symbol": "Al_Si–P_Si", "method": "Plane-wave PAW DFT, in a supercell of 160 sites with one k-point away from Γ, Gaussian smearing of 0.01 eV and no symmetry, at 0 K and without vibrations, dispersion or spin–orbit coupling. Each charge starts from its own lowest site, structure and spin, which a search of many sites, rebonded shapes and random moves had found in r²SCAN and HSE06, without strain and with an older build. HSE06 relaxed the atoms to 0.005 eV/Å without strain, and to 0.01 at each strain of the series. DD-r²SCAN, r²SCAN and HSEsol each moved the atoms again, without strain. Each method has its own lattice and elastic constants, and its cutoff's middle is 510 eV in HSE06, 570 eV in DD-r²SCAN, 570 eV in r²SCAN and 570 eV in HSEsol. DD-r²SCAN is a dielectric-dependent global hybrid on r²SCAN, whose 31.1% of exact exchange is the inverse of r²SCAN's optical permittivity. Each relaxed cell was searched for lower electronic states, with an open shell's net spin held. A strained one starts from the unstrained structure and magnetic order, so another form may come lower under strain. Dipoles come from the stress less the perfect supercell's, averaged over the defect's own symmetry. Charged formation energies have Kumagai and Oba's correction, with r²SCAN's static permittivity and its slope in the strain. Their dipoles take the band edge's own slope, in place of the program's estimated offset.", "known_error": "Against measurements, and as a share of their mean size, HSE06 missed the volumes of 12 dopants in Si, Ge, GaAs and diamond by 20% on average, the pressure shifts of 16 levels in Si, Ge, GaAs and InP by 19%, and the traceless dipoles of 6 defects in Si and diamond by 26%, with every clear sign right. Most of those levels' shifts are largely the band's own. No other host was checked, and so no oxide or nitride.", "definitions": "Strain and stress are positive in tension. The conventional cell's a lies along x and its b in the plane of x and y, and tensors are listed as xx, yy, zz, yz, xz and xy. The elastic dipole is minus the formation energy's slope in the strain, with the atoms' chemical potentials fixed. The relaxation volume is that energy's slope in the pressure, where 1 Å³ is 6.24 meV/GPa. It's the crystal's change of volume at a fixed number of sites. An atom's listed neighbours are only its nearest, and may leave out bonds that are over about a tenth longer. A charged defect's values depend on where its electrons go, and have the Fermi level tied to the valence band's top unless they name the conduction band. Where a strain splits either edge, dipoles and slopes take its mean, while the series takes the highest valence state and the lowest conduction one. Under biaxial strain the crystal is a film on the named plane with a free face, and under uniaxial stress a bar along the named direction with free sides, both by linear elasticity. The values hold only for the printed form and its copies under the host's symmetry. Any form on an unlike site or along an unlike bond wasn't strained, though it can lie close in energy and have slopes of the other sign.", "notes": ["At the charge -2: In the search this pair lay above its separated parts at every Fermi level, so it isn't bound, and would last only while they can't move.", "All the methods share a supercell and k-point that needn't have the host's symmetry. Where an unpaired electron has nearly equal orbitals to choose from, that can pick one or turn the dipole.", "r²SCAN has no value for the charge +1, since its spin was shared out differently."], "host_crystal": {"space_group": "Cmc2_1", "a_b_c_Å": {"HSE06": [8.887, 5.506, 4.857], "DD-r²SCAN": [8.832, 5.474, 4.829], "r²SCAN": [8.885, 5.501, 4.856], "HSEsol": [8.856, 5.485, 4.836]}, "volume_per_atom_Å3": {"HSE06": 11.88, "DD-r²SCAN": 11.67, "r²SCAN": 11.87, "HSEsol": 11.75}, "bulk_modulus_GPa": {"HSE06": 143, "DD-r²SCAN": 147, "r²SCAN": 134, "HSEsol": 139}, "elastic_constants_in_HSE06_GPa": {"C11": 337, "C12": 91, "C13": 59, "C22": 260, "C23": 39, "C33": 337, "C44": 143, "C55": 64, "C66": 80}, "band_gap_eV": {"HSE06": 6.59, "DD-r²SCAN": 8.2, "r²SCAN": 5.63, "HSEsol": 6.57}, "gap_under_pressure_meV_per_GPa": {"HSE06": 57.8, "DD-r²SCAN": 63.2, "r²SCAN": 66.4, "HSEsol": 59.0}, "dipole_to_add_per_unit_charge_for_the_conduction_band_in_HSE06_eV": [11.1, 5.8, 9.1, 0.0, 0.0, 0.0]}, "states": [{"charge": 1, "net_spin_μB": 1, "structure_in_HSE06": {"point_group_within_0.04_Å": "1", "in_words": "One P has 1 O at 1.52 Å and 3 N at 1.64 to 1.65 Å, and lies on a site of Si, which in the perfect crystal has 4 neighbours at a mean 1.70 Å. One Al has 1 O at 1.74 Å and 3 N at 1.79 to 1.92 Å, and lies 0.15 Å from a site of Si, which in the perfect crystal has 4 neighbours at a mean 1.70 Å. The largest moments, in μB, are 0.66 on N.", "nearest_atoms_Å": ["P 1.58 -0.06 -0.04", "Al -1.59 0.06 0.04", "O 0.12 0.24 -0.29", "N 1.91 -0.21 1.56", "N 2.45 1.14 -0.74", "N 1.92 -1.50 -0.76", "N -2.62 1.26 -0.83", "N -2.03 -0.18 1.76", "N -2.10 -1.58 -0.81"]}, "Bader_charges_and_volumes_in_HSE06": "P +3.72 e and 3.2 Å³; Al +2.54 e and 3.6 Å³; the perfect host's N -2.39 e and 17.4 Å³; the perfect host's O -1.69 e and 17.7 Å³; the perfect host's Si +3.24 e and 3.0 Å³", "elastic_dipole_eV": {"HSE06": [0.0, -1.2, 0.1, -0.7, 0.4, -1.9], "DD-r²SCAN": [-0.7, -1.1, 0.0, -0.8, 0.5, -2.3], "HSEsol": [-0.4, -1.8, -0.2, -0.6, 0.3, -1.9]}, "relaxation_volume_Å3": {"HSE06": -0.5, "DD-r²SCAN": -0.7, "HSEsol": -1.0}, "relaxation_volume_with_the_Fermi_level_at_the_conduction_band_Å3": {"HSE06": 8.7, "DD-r²SCAN": 9.4, "HSEsol": 8.4}, "slopes_of_the_formation_energy": {"meV_per_%_of_biaxial_strain": {"(0 0 1)": {"HSE06": 12, "DD-r²SCAN": 18, "HSEsol": 21}}, "meV_per_%_of_strain_under_uniaxial_stress": {"[1 0 0]": {"HSE06": -4, "DD-r²SCAN": 3, "HSEsol": -2}}}}, {"charge": 0, "net_spin_μB": 0, "structure_in_HSE06": {"point_group_within_0.1_Å": "1", "in_words": "One P has 1 O at 1.51 Å and 3 N at 1.65 Å, and lies on a site of Si, which in the perfect crystal has 4 neighbours at a mean 1.70 Å. One Al has 1 O at 1.78 Å and 3 N at 1.81 to 1.83 Å, and lies on a site of Si, which in the perfect crystal has 4 neighbours at a mean 1.70 Å.", "nearest_atoms_Å": ["P 1.59 -0.01 -0.01", "Al -1.59 0.01 0.01", "O 0.14 0.33 -0.25", "N 1.92 -1.46 -0.74", "N 1.95 -0.17 1.58", "N 2.49 1.17 -0.72", "N -2.58 1.31 -0.80", "N -1.99 -0.14 1.78", "N -1.98 -1.59 -0.77"]}, "Bader_charges_and_volumes_in_HSE06": "P +3.71 e and 3.2 Å³; Al +2.53 e and 3.6 Å³", "elastic_dipole_eV": {"HSE06": [2.7, 1.0, 1.0, -0.2, -0.7, -0.7], "DD-r²SCAN": [2.7, 0.9, 0.9, -0.2, -0.8, -0.8], "r²SCAN": [2.7, 1.0, 1.1, -0.2, -0.7, -0.6], "HSEsol": [2.6, 0.9, 0.8, -0.2, -0.7, -0.7]}, "relaxation_volume_Å3": {"HSE06": 1.6, "DD-r²SCAN": 1.5, "r²SCAN": 1.7, "HSEsol": 1.5}, "slopes_of_the_formation_energy": {"meV_per_%_of_biaxial_strain": {"(0 0 1)": {"HSE06": -34, "DD-r²SCAN": -34, "r²SCAN": -34, "HSEsol": -32}}, "meV_per_%_of_strain_under_uniaxial_stress": {"[1 0 0]": {"HSE06": -22, "DD-r²SCAN": -23, "r²SCAN": -22, "HSEsol": -22}}}}, {"charge": -2, "net_spin_μB": 0, "structure_in_HSE06": {"point_group_within_0.1_Å": "1", "in_words": "One Al has 1 O at 1.75 Å and 3 N at 1.81 to 1.82 Å, and lies on a site of Si, which in the perfect crystal has 4 neighbours at a mean 1.70 Å. One P lies between the sites, with 1 O at 1.55 Å and 2 N at 1.77 to 1.80 Å. A site of Si, which in the perfect crystal has 4 neighbours at a mean 1.70 Å, is empty, with 1 O at 1.55 Å and 3 N at 1.69 to 1.85 Å from its middle. The host's other largest moves are O by 0.36 Å.", "nearest_atoms_Å": ["Al 1.92 -0.34 -0.15", "P -0.69 0.65 0.26", "O 0.23 -0.26 -0.58", "N -1.50 -0.31 1.56", "N -2.07 1.02 -0.79", "N 2.35 -1.91 -0.93", "N 2.90 1.00 -0.92", "N 2.25 -0.46 1.64", "N -1.72 -1.91 -0.93"]}, "Bader_charges_and_volumes_in_HSE06": "Al +2.53 e and 3.5 Å³; P +2.17 e and 13.0 Å³", "elastic_dipole_eV": {"HSE06": [15.2, 16.2, 11.2, 6.3, -2.3, 0.1], "DD-r²SCAN": [16.3, 17.3, 11.3, 6.7, -2.4, 0.0], "r²SCAN": [15.6, 17.5, 11.6, 6.2, -2.3, -0.1], "HSEsol": [15.5, 16.1, 10.8, 6.1, -2.2, 0.1]}, "relaxation_volume_Å3": {"HSE06": 16.0, "DD-r²SCAN": 16.5, "r²SCAN": 18.1, "HSEsol": 16.3}, "relaxation_volume_with_the_Fermi_level_at_the_conduction_band_Å3": {"HSE06": -2.6, "DD-r²SCAN": -3.8, "r²SCAN": -3.1, "HSEsol": -2.6}, "slopes_of_the_formation_energy": {"meV_per_%_of_biaxial_strain": {"(0 0 1)": {"HSE06": -282, "DD-r²SCAN": -306, "r²SCAN": -303, "HSEsol": -286}}, "meV_per_%_of_strain_under_uniaxial_stress": {"[1 0 0]": {"HSE06": -83, "DD-r²SCAN": -92, "r²SCAN": -89, "HSEsol": -89}}}}], "levels": [{"transition": "(+1/0)", "above_the_valence_band_eV": {"HSE06": 0.2, "DD-r²SCAN": 1.1, "HSEsol": 0.16}, "growth_of_its_distance_from_the_valence_band_meV_per_GPa": {"HSE06": 13, "DD-r²SCAN": 14, "HSEsol": 16}, "growth_of_its_distance_from_the_conduction_band_meV_per_GPa": {"HSE06": 45, "DD-r²SCAN": 49, "HSEsol": 43}}, {"transition": "(0/-2)", "above_the_valence_band_eV": {"HSE06": 5.36, "DD-r²SCAN": 6.4, "r²SCAN": 4.65, "HSEsol": 5.43}, "growth_of_its_distance_from_the_valence_band_meV_per_GPa": {"HSE06": 45, "DD-r²SCAN": 47, "r²SCAN": 51, "HSEsol": 46}, "growth_of_its_distance_from_the_conduction_band_meV_per_GPa": {"HSE06": 13, "DD-r²SCAN": 17, "r²SCAN": 15, "HSEsol": 13}}], "agreement_of_the_methods": "Each of the defect's volumes and slopes has 3 to 4 methods. Of the 14 that aren't close to zero, they agree on every sign, and their range is a median 12% of the largest size. They agree on the order of the charges' volumes.", "series_in_HSE06": {"hydrostatic_pressure": {"volume_change_%": [-1.5, 0.0, 1.5], "pressure_GPa": [2.08, 0.0, -2.21], "band_gap_eV": [6.716, 6.587, 6.467], "charge_+1": {"change_in_formation_energy_meV": [-13, 0, -1], "the_same_at_the_conduction_band_meV": [115, 0, -121], "mean_distance_from_P_to_its_1_nearest_O_Å": [1.518, 1.519, 1.521], "mean_distance_from_Al_to_its_1_nearest_O_Å": [1.738, 1.742, 1.748]}, "charge_0": {"change_in_formation_energy_meV": [20, 0, -25], "mean_distance_from_P_to_its_1_nearest_O_Å": [1.509, 1.51, 1.511], "mean_distance_from_Al_to_its_1_nearest_O_Å": [1.773, 1.779, 1.786]}, "charge_-2": {"change_in_formation_energy_meV": [219, 0, -212], "mean_distance_from_Al_to_its_1_nearest_O_Å": [1.741, 1.746, 1.751], "mean_distance_from_P_to_its_1_nearest_O_Å": [1.548, 1.549, 1.55]}, "(+1/0)_above_the_valence_band_eV": [0.231, 0.198, 0.174], "(0/-2)_above_the_valence_band_eV": [5.463, 5.363, 5.27]}, "biaxial_strain_on_(0 0 1)": {"strain_%": [-2.0, -1.0, 0.0, 1.0, 2.0], "stress_GPa": [-6.86, -3.59, 0.0, 3.87, 7.85], "volume_change_per_unit_strain": 1.71, "band_gap_eV": [6.892, 6.735, 6.587, 6.447, 6.306], "rise_of_the_valence_top_beyond_its_mean_slope_meV": [-27, -7, 0, -6, -22], "charge_+1": {"change_in_formation_energy_meV": [-88, -28, 0, -4, -36], "the_same_at_the_conduction_band_meV": [217, 119, 0, -144, -317], "mean_distance_from_P_to_its_1_nearest_O_Å": [1.514, 1.516, 1.519, 1.523, 1.527], "mean_distance_from_Al_to_its_1_nearest_O_Å": [1.727, 1.734, 1.742, 1.753, 1.767]}, "charge_0": {"change_in_formation_energy_meV": [48, 29, 0, -41, -92], "mean_distance_from_P_to_its_1_nearest_O_Å": [1.506, 1.508, 1.51, 1.513, 1.517], "mean_distance_from_Al_to_its_1_nearest_O_Å": [1.761, 1.769, 1.779, 1.792, 1.807]}, "charge_-2": {"change_in_formation_energy_meV": [612, 295, 0, -278, -554], "mean_distance_from_Al_to_its_1_nearest_O_Å": [1.731, 1.738, 1.746, 1.755, 1.765], "mean_distance_from_P_to_its_1_nearest_O_Å": [1.542, 1.545, 1.549, 1.552, 1.556]}, "(+1/0)_above_the_valence_band_eV": [0.333, 0.256, 0.198, 0.161, 0.141], "(0/-2)_above_the_valence_band_eV": [5.645, 5.496, 5.363, 5.245, 5.133]}, "uniaxial_stress_along_[1 0 0]": {"strain_%": [-1.0, 0.0, 1.0], "stress_GPa": [-2.97, 0.0, 3.0], "volume_change_per_unit_strain": 0.53, "band_gap_eV": [6.659, 6.587, 6.501], "charge_+1": {"change_in_formation_energy_meV": [0, 0, -7], "the_same_at_the_conduction_band_meV": [72, 0, -94], "mean_distance_from_P_to_its_1_nearest_O_Å": [1.517, 1.519, 1.522], "mean_distance_from_Al_to_its_1_nearest_O_Å": [1.736, 1.742, 1.749]}, "charge_0": {"change_in_formation_energy_meV": [21, 0, -24], "mean_distance_from_P_to_its_1_nearest_O_Å": [1.508, 1.51, 1.513], "mean_distance_from_Al_to_its_1_nearest_O_Å": [1.771, 1.779, 1.788]}, "charge_-2": {"change_in_formation_energy_meV": [80, 0, -90], "mean_distance_from_Al_to_its_1_nearest_O_Å": [1.742, 1.746, 1.75], "mean_distance_from_P_to_its_1_nearest_O_Å": [1.546, 1.549, 1.551]}, "(+1/0)_above_the_valence_band_eV": [0.219, 0.198, 0.181], "(0/-2)_above_the_valence_band_eV": [5.393, 5.363, 5.331]}}, "run_times": ["HSE06 relaxation and search for lower states of the perfect supercell, in the DFT code (160 atoms): 24 s on one H200.", "HSE06 relaxation and search for lower states, in the DFT code, 3 runs (160 atoms): 26 to 35 s each on one H100.", "HSE06 relaxations and searches for lower states under strain of the perfect supercell, in the DFT code, 3 runs (160 atoms): 44 to 80 s each on one H200.", "HSE06 relaxations and searches for lower states under strain, in the DFT code, 3 runs (160 atoms): 146 to 202 s each on one H100.", "DD-r²SCAN relaxation and search for lower states of the perfect supercell, in the DFT code (160 atoms): 47 s on one H200.", "DD-r²SCAN relaxation and search for lower states, in the DFT code, 3 runs (160 atoms): 38 to 42 s each on one H100.", "r²SCAN relaxation and search for lower states of the perfect supercell, in the DFT code (160 atoms): 101 s on 8 vCPUs (AMD EPYC).", "r²SCAN relaxation and search for lower states, in the DFT code, 3 runs (160 atoms): 151 to 413 s each on 8 vCPUs (AMD EPYC 9755).", "HSEsol relaxation and search for lower states of the perfect supercell, in the DFT code (160 atoms): 34 s on one H200.", "HSEsol relaxation and search for lower states, in the DFT code, 3 runs (160 atoms): 37 to 41 s each on one H100."]}